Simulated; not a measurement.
{"formula": "Rb6RaI8", "space_group": "Fm-3m", "property": "Bader charges", "method": {"name": "r²SCAN+rVV10, with Bader's analysis of the density", "program": "our DFT code", "known_error": "In our tests on over 100 crystals, our DFT code's and VASP's mean charges of an element differed by 0.01 e in the median, and by about 0.3 e at most, in perchlorates, where our DFT code's match a calculation with all the electrons."}, "notes": ["A Bader charge is not an oxidation state: in a salt it's usually smaller, and in an alloy it also counts how the atoms share the space.", "Our own script averages the atoms' charges, and gives any maximum of the density on a bond between two like atoms of a non-metal or metalloid to those atoms.", "The values leave out spin–orbit coupling.", "The remaining notes are on the crystal's structure and ground state.", "Nearly all the compounds of Ra from which the hull is built are copies of like elements' compounds, so a missing competing phase is likelier than usual.", "The gap of a halide in r²SCAN+rVV10 is typically 25 to 35% too narrow, by our tests.", "With spin–orbit coupling a gap in r²SCAN+rVV10 is usually too narrow, so it needn't be nearer the real one than the gap without."], "structure": {"cell": {"a": 14.626}, "sites": [["Rb", "24d", 0, 0.25, 0.25], ["Ra", "4a", 0, 0, 0], ["I", "8c", 0.25, 0.25, 0.25], ["I", "24e", 0.2407, 0, 0]], "relaxed_in": "r²SCAN+rVV10", "starting_structure": "a guess, made by putting other elements into another crystal's structure, with its cell estimated from like compounds, by learned potentials and a fit to DFT's volumes"}, "values": {"mean_charges_e": {"Rb": 0.83, "Ra": 1.53, "I": -0.81}, "mean_basin_volumes_Å3": {"Rb": 30.9, "Ra": 34.2, "I": 63.2}}, "ground_state": {"method": "r²SCAN+rVV10", "program": "our DFT code", "energy_above_hull_meV_per_atom": 32, "magnetic_order": "none"}, "notes_on_the_results": {"notes": ["The basins leave out 7% of the cell, where the density is under 0.001 electrons per bohr³."]}, "run_times": {"this_property": ["Our DFT code, r²SCAN+rVV10 single point with Bader charges (15 atoms, 4×4×4 k-mesh): 64 s on 4 vCPUs (Intel Xeon)."]}}